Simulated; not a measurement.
{"material": "P2₁/c As₂Se₃(010) on Pnma LaYO₃(001)", "family": "junctions of semiconductors and insulators", "design": {"substrate": "LaYO3", "film": "As2Se3", "fit": 1}, "method": "One abrupt interface between two stoichiometric slabs in vacuum, at 0 K, with the film strained to the substrate. Indices are on the axes of each space group's standard setting. Each crystal was relaxed beforehand in r²SCAN+rVV10 in VASP. The learned potential PET-MAD ranked its faces and endings, and with D3 chose the arrangement, and but for magnetic metals and some other magnets set the film's thinning and inner displacements and each slab's far face, which DFT holds as they are. r²SCAN+rVV10 in our DFT code (PAW, 480 eV, dipole correction) relaxed up to 6 Å on each side of the interface, and the same atoms of each slab alone, for up to three pairs of endings. The values are those of the pair with the highest work of separation less the cost of its two cuts, which is the potential's less what the bare slabs gain in DFT. Band edges are those of the unstrained bulk crystals in HSE06, plus any spin–orbit shift from r²SCAN in VASP, lined up by the atoms' potentials in each slab's middle, and followed to the interface along any field there.", "check_against_measurements": {"summary": "The valence offsets were compared with published measurements on 103 pairs, whatever face was measured, and the conduction offsets on 40, many of them derived from measured gaps. They were 0.91 and 0.93 eV off (root mean square). Half of the valence offsets were within 0.38 eV, but 19 missed by over 1 eV, and the worst by 3.9 eV. Sorted afterwards, those with a face that is said to be made neutral by a partly filled plane, or with a warning of a field, did no better than predicting no change, and those with a gap of over 6 eV were about 1.2 eV off. The work and the dipole are unchecked. About a fifth of the library was added after this comparison: most of its magnets, ordered alloys and semimetals, every crystal of over 24 atoms, and those with Pr, Nd or a noble gas.", "properties": {"valence offset": {"bar": "missed, with a mean error in a change of 0.92 eV, against a bar of 0.35 and 1.76 for predicting no change", "least_change_taken_as_resolved": "0.95 eV"}, "conduction offset": {"bar": "missed, with a mean error in a change of 0.70 eV, against a bar of 0.35 and 1.42 for predicting no change", "least_change_taken_as_resolved": "0.95 eV"}}}, "warnings": ["Nothing tests how far the two crystals would react in time, or whether this interface could be grown. Other faces, endings or oxygen contents can give very different values."], "substrate": {"formula": "LaYO3", "space_group": "Pnma", "lattice_lengths_A": [6.075, 8.487, 5.868], "face": "(001)", "cells_in_the_ending": 1, "outer_planes_before_relaxing": "O₂, O at 0.4 Å, La₂Y₂ at 1.1 Å, O at 1.9 Å", "on_the_relaxed_bare_face": "each element's outermost atom lies at a depth of 0.0 Å for O, 0.5 Å for La and 0.8 Å for Y", "hse06_gap_eV": 6.36, "r2scan_rvv10_gap_without_spin_orbit_coupling_eV": 4.99, "spin_orbit_coupling_included": true, "bare_ionisation_energy_eV": 6.28, "bare_electron_affinity_eV": -0.07}, "film": {"formula": "As2Se3", "space_group": "P2_1/c", "lattice_lengths_A": [4.306, 9.982, 12.828], "face": "(010)", "cells_in_the_ending": 1, "outer_planes_before_relaxing": "Se₂, As₂Se at 1.0 Å, As₂Se at 2.2 Å, Se₂ at 3.0 Å", "on_the_relaxed_bare_face": "each element's outermost atom lies at a depth of 0.0 Å for Se and 0.8 Å for As", "note": "The lattice lengths are the unstrained crystal's, and the bare levels the strained film's.", "hse06_gap_eV": 1.96, "r2scan_rvv10_gap_without_spin_orbit_coupling_eV": 1.47, "spin_orbit_coupling_included": true, "bare_ionisation_energy_eV": 5.65, "bare_electron_affinity_eV": 3.69}, "fit": "2 cells of As₂Se₃(010) on 2 of LaYO₃(001), with [100] along [010], in 103.1 Å² and 240 atoms; the film is strained by +0.3% and −1.6% in the plane and +0.5% along its normal", "values": {"valence_offset_eV": 1.09, "conduction_offset_eV": -3.3, "work_of_separation_J_per_m2": 0.66, "shortest_distance_across_A": 1.76, "interface_dipole_eV": 0.46, "alignment": "straddling (type I), with the lower conduction edge in As₂Se₃ and the higher valence edge in As₂Se₃"}, "standard_errors": {}, "definitions": {"valence_offset_eV": "The film's valence edge less the substrate's.", "conduction_offset_eV": "The film's conduction edge less the substrate's.", "work_of_separation_J_per_m2": "The energy to part the interface into two relaxed slabs, with the film still strained.", "shortest_distance_across_A": "The shortest distance between an atom of the substrate and one of the film.", "interface_dipole_eV": "How far joining raises the film's levels against the substrate's, from where a common vacuum level puts them."}, "search": ["the learned potential PET-MAD, with D3's dispersion, relaxed 32 placings, and has a work of separation of 0.75 J/m² for this one", "LaYO₃ ends, before relaxing and in one cell of its face, in O₂, O at 0.4 Å, La₂Y₂ at 1.1 Å, O at 1.9 Å", "As₂Se₃ ends, before relaxing and in one cell of its face, in Se₂, As₂Se at 1.0 Å, As₂Se at 2.2 Å, Se₂ at 3.0 Å"], "other_endings": [], "bonding": "shortest distance across 1.76 Å (As–O, the film's atom first); contacts within 1.17 times their covalent radii and 0.7 Å of both atoms' shortest: As–O 1.0 per nm² at 1.76 Å, Se–Y 3.9 per nm² at 2.99–3.26 Å, Se–La 6.8 per nm² at 3.40–3.81 Å, As–La 1.0 per nm² at 3.59 Å", "structure": {"cell_A": [[0.0, 8.487, 0.0], [-12.149, 0.0, 0.0], [0.0, 0.0, 57.6]], "symbols": "O O O La Y Y La O O O O O O La Y Y La O O O O O O La Y Y La O O O O O O La Y Y La O O O O O O La Y Y La O O O O O O La Y Y La O O O O O O La Y Y La O O O O O O La Y Y La O O O O O O La Y Y La O O O O O O La Y Y La O O O O O O La Y Y La O O O O O O La Y Y La O O O O O O La Y Y La O O O O O O La Y Y La O O O Se Se As As Se Se As As Se Se Se Se As As Se Se As As Se Se Se Se As As Se Se As As Se Se Se Se As As Se Se As As Se Se Se Se As As Se Se As As Se Se Se Se As As Se Se As As Se Se Se Se As As Se Se As As Se Se Se Se As As Se Se As As Se Se Se Se As As Se Se As As Se Se Se Se As As Se Se As As Se Se", "substrate_atoms": 140, "positions_from_the_learned_potential_A": [[-3.81, 4.06, 6.76], [-3.81, 0.18, 6.75], [-5.52, 6.37, 7.17], [-2.82, 2.12, 7.46], [-5.85, 8.47, 7.62], [-5.85, 4.27, 7.62], [-3.13, 6.37, 7.28], [-0.42, 2.12, 7.76], [-1.77, 4.89, 8.65], [-1.77, 7.84, 8.65], [-5.06, 4.53, 9.57], [-5.06, 8.21, 9.57], [-3.35, 2.12, 9.7], [-0.33, 6.36, 10.34], [-3.0, 8.47, 10.43], [-3.0, 4.26, 10.43], [-5.71, 2.12, 10.61], [-2.68, 6.37, 11.22], [-1.18, 3.66, 11.59], [-1.18, 0.59, 11.59], [-4.22, 3.66, 12.27], [-4.22, 0.59, 12.27], [-5.71, 6.37, 12.63], [-2.74, 2.12, 13.3], [-6.07, 0.0, 13.4], [-6.07, 4.24, 13.4], [-3.34, 6.37, 13.49], [-0.36, 2.12, 14.16], [-1.86, 4.83, 14.52], [-1.86, 7.9, 14.52], [-4.9, 4.83, 15.2], [-4.9, 7.9, 15.2], [-3.4, 2.12, 15.57], [-0.3, 6.37, 16.24], [-3.04, 0.0, 16.33], [-3.04, 4.24, 16.33], [-5.77, 2.12, 16.42], [-2.67, 6.37, 17.09], [-1.18, 3.66, 17.46], [-1.18, 0.59, 17.46], [-4.22, 3.66, 18.14], [-4.22, 0.59, 18.14], [-5.71, 6.37, 18.5], [-2.74, 2.12, 19.17], [-6.07, 0.0, 19.26], [-6.07, 4.24, 19.26], [-3.34, 6.37, 19.36], [-0.36, 2.12, 20.03], [-1.86, 4.83, 20.39], [-1.86, 7.9, 20.39], [-4.81, 4.89, 20.99], [-4.81, 7.84, 20.99], [-3.38, 2.12, 21.45], [-0.31, 6.37, 22.05], [-3.05, 8.48, 22.23], [-3.04, 4.24, 22.22], [-5.73, 2.12, 22.37], [-2.74, 6.36, 23.0], [-0.91, 4.06, 22.92], [-0.92, 0.19, 22.92], [-4.29, 3.59, 24.02], [-4.3, 0.66, 24.01], [-5.71, 6.36, 24.61], [-2.98, 2.12, 25.43], [-6.29, 8.48, 25.02], [-6.29, 4.23, 25.02], [-3.29, 6.35, 25.23], [-0.7, 2.12, 25.03], [-2.18, 4.46, 25.8], [-2.2, 8.25, 25.8], [-9.89, 4.06, 6.76], [-9.89, 0.18, 6.75], [-11.6, 6.37, 7.17], [-8.89, 2.12, 7.46], [-11.93, 8.47, 7.62], [-11.92, 4.27, 7.62], [-9.21, 6.37, 7.28], [-6.49, 2.12, 7.76], [-7.84, 4.89, 8.65], [-7.84, 7.84, 8.65], [-11.13, 4.53, 9.57], [-11.14, 8.21, 9.57], [-9.43, 2.12, 9.7], [-6.4, 6.36, 10.34], [-9.08, 8.47, 10.43], [-9.08, 4.26, 10.43], [-11.79, 2.12, 10.61], [-8.76, 6.37, 11.22], [-7.25, 3.66, 11.59], [-7.25, 0.59, 11.59], [-10.29, 3.66, 12.27], [-10.29, 0.59, 12.27], [-11.79, 6.37, 12.63], [-8.81, 2.12, 13.3], [0.0, 0.0, 13.4], [0.0, 4.24, 13.4], [-9.41, 6.37, 13.49], [-6.44, 2.12, 14.16], [-7.93, 4.83, 14.52], [-7.93, 7.9, 14.52], [-10.97, 4.83, 15.2], [-10.97, 7.9, 15.2], [-9.48, 2.12, 15.57], [-6.38, 6.37, 16.24], [-9.11, 0.0, 16.33], [-9.11, 4.24, 16.33], [-11.85, 2.12, 16.42], [-8.75, 6.37, 17.09], [-7.25, 3.66, 17.46], [-7.25, 0.59, 17.46], [-10.29, 3.66, 18.14], [-10.29, 0.59, 18.14], [-11.79, 6.37, 18.5], [-8.81, 2.12, 19.17], [0.0, 0.0, 19.26], [0.0, 4.24, 19.26], [-9.41, 6.37, 19.36], [-6.44, 2.12, 20.03], [-7.93, 4.83, 20.39], [-7.93, 7.9, 20.39], [-10.86, 4.9, 20.97], [-10.86, 7.84, 20.97], [-9.46, 2.12, 21.44], [-6.39, 6.36, 22.09], [-9.12, 0.01, 22.22], [-9.12, 4.24, 22.22], [-11.83, 2.12, 22.36], [-8.77, 6.37, 22.99], [-7.04, 4.0, 23.03], [-7.03, 0.23, 23.02], [-10.31, 3.61, 24.05], [-10.32, 0.63, 24.05], [-11.74, 6.37, 24.54], [-9.04, 2.14, 25.46], [-0.23, 8.48, 24.95], [-0.22, 4.26, 24.95], [-9.36, 6.4, 25.2], [-6.74, 2.12, 25.27], [-8.25, 4.52, 25.99], [-8.27, 8.28, 25.96], [-5.22, 1.98, 50.85], [-10.63, 2.0, 50.69], [-3.53, 3.52, 49.99], [-0.16, 3.54, 49.84], [-7.95, 8.48, 49.8], [-1.87, 2.11, 48.84], [-6.25, 1.42, 48.76], [-9.57, 1.39, 48.63], [-4.57, 8.36, 47.93], [-11.28, 8.36, 47.75], [-7.69, 3.78, 45.87], [-2.24, 3.76, 45.58], [-9.4, 2.26, 44.99], [-0.58, 2.22, 44.76], [-4.93, 1.52, 44.76], [-11.01, 3.65, 43.75], [-6.65, 0.09, 43.76], [-3.32, 0.14, 43.53], [-8.32, 1.64, 42.94], [-1.62, 1.67, 42.65], [-5.27, 1.84, 40.85], [-10.72, 1.87, 40.56], [-3.57, 3.36, 39.97], [-0.24, 3.41, 39.74], [-8.04, 8.35, 39.75], [-1.96, 1.99, 38.74], [-6.32, 1.29, 38.74], [-9.65, 1.24, 38.51], [-4.64, 8.24, 37.93], [-11.35, 8.2, 37.63], [-7.69, 3.78, 35.84], [-2.24, 3.76, 35.55], [-9.4, 2.26, 34.96], [-0.58, 2.22, 34.73], [-4.93, 1.52, 34.73], [-11.01, 3.65, 33.72], [-6.65, 0.09, 33.73], [-3.32, 0.14, 33.5], [-8.32, 1.64, 32.92], [-1.62, 1.67, 32.62], [-5.21, 1.97, 30.76], [-10.66, 1.9, 30.64], [-3.49, 3.42, 29.91], [-0.17, 3.41, 29.76], [-7.88, 8.33, 29.81], [-1.88, 1.98, 28.74], [-6.34, 1.36, 28.68], [-9.53, 1.17, 28.65], [-4.57, 8.48, 27.77], [-11.19, 8.14, 27.77], [-5.22, 6.22, 50.85], [-10.63, 6.24, 50.69], [-3.53, 7.76, 49.99], [-0.16, 7.78, 49.84], [-7.95, 4.24, 49.8], [-1.87, 6.35, 48.84], [-6.25, 5.67, 48.76], [-9.57, 5.63, 48.63], [-4.57, 4.11, 47.93], [-11.28, 4.11, 47.75], [-7.69, 8.03, 45.87], [-2.24, 8.01, 45.58], [-9.4, 6.51, 44.99], [-0.58, 6.47, 44.76], [-4.93, 5.76, 44.76], [-11.01, 7.89, 43.75], [-6.65, 4.34, 43.76], [-3.32, 4.39, 43.53], [-8.32, 5.88, 42.94], [-1.62, 5.92, 42.65], [-5.27, 6.08, 40.85], [-10.72, 6.11, 40.56], [-3.57, 7.61, 39.97], [-0.24, 7.65, 39.74], [-8.04, 4.11, 39.75], [-1.96, 6.23, 38.74], [-6.32, 5.53, 38.74], [-9.65, 5.48, 38.51], [-4.64, 4.0, 37.93], [-11.35, 3.96, 37.63], [-7.69, 8.03, 35.84], [-2.24, 8.01, 35.55], [-9.4, 6.51, 34.96], [-0.58, 6.47, 34.73], [-4.93, 5.76, 34.73], [-11.01, 7.89, 33.72], [-6.65, 4.34, 33.73], [-3.32, 4.39, 33.5], [-8.32, 5.88, 32.92], [-1.62, 5.92, 32.62], [-5.22, 6.24, 30.71], [-10.66, 6.11, 30.65], [-3.48, 7.66, 29.85], [-0.22, 7.59, 29.82], [-7.9, 4.13, 29.78], [-1.89, 6.19, 28.72], [-6.34, 5.59, 28.64], [-9.51, 5.5, 28.62], [-4.58, 4.18, 27.81], [-11.12, 3.94, 27.72]], "relaxed_positions_A": [[-3.81, 4.06, 6.76], [-3.81, 0.18, 6.75], [-5.52, 6.37, 7.17], [-2.82, 2.12, 7.46], [-5.85, 8.47, 7.62], [-5.85, 4.27, 7.62], [-3.13, 6.37, 7.28], [-0.42, 2.12, 7.76], [-1.77, 4.89, 8.65], [-1.77, 7.84, 8.65], [-5.06, 4.53, 9.57], [-5.06, 8.21, 9.57], [-3.35, 2.12, 9.7], [-0.33, 6.36, 10.34], [-3.0, 8.47, 10.43], [-3.0, 4.26, 10.43], [-5.71, 2.12, 10.61], [-2.68, 6.37, 11.22], [-1.18, 3.66, 11.59], [-1.18, 0.59, 11.59], [-4.22, 3.66, 12.27], [-4.22, 0.59, 12.27], [-5.71, 6.37, 12.63], [-2.74, 2.12, 13.3], [-6.07, 0.0, 13.4], [-6.07, 4.24, 13.4], [-3.34, 6.37, 13.49], [-0.36, 2.12, 14.16], [-1.86, 4.83, 14.52], [-1.86, 7.9, 14.52], [-4.9, 4.83, 15.2], [-4.9, 7.9, 15.2], [-3.4, 2.12, 15.57], [-0.3, 6.37, 16.24], [-3.04, 0.0, 16.33], [-3.04, 4.24, 16.33], [-5.77, 2.12, 16.42], [-2.67, 6.37, 17.09], [-1.18, 3.66, 17.46], [-1.18, 0.59, 17.46], [-4.22, 3.66, 18.14], [-4.22, 0.59, 18.14], [-5.71, 6.37, 18.5], [-2.74, 2.12, 19.17], [-6.07, 0.0, 19.26], [-6.07, 4.24, 19.26], [-3.34, 6.37, 19.36], [-0.36, 2.12, 20.03], [-1.86, 4.83, 20.39], [-1.86, 7.9, 20.39], [-4.91, 4.8, 21.11], [-4.89, 7.89, 21.09], [-3.34, 2.12, 21.49], [-0.34, 6.37, 22.03], [-3.04, 8.49, 22.25], [-3.02, 4.23, 22.24], [-5.73, 2.14, 22.34], [-2.81, 6.36, 22.98], [-0.9, 4.07, 22.91], [-0.91, 0.16, 22.93], [-4.36, 3.65, 24.02], [-4.38, 0.68, 23.95], [-5.78, 6.35, 24.64], [-3.0, 2.11, 25.48], [-6.2, 8.51, 25.12], [-6.17, 4.18, 25.15], [-3.29, 6.3, 25.23], [-0.74, 2.11, 24.96], [-2.18, 4.42, 25.75], [-2.25, 8.24, 25.71], [-9.89, 4.06, 6.76], [-9.89, 0.18, 6.75], [-11.6, 6.37, 7.17], [-8.89, 2.12, 7.46], [-11.93, 8.47, 7.62], [-11.92, 4.27, 7.62], [-9.21, 6.37, 7.28], [-6.49, 2.12, 7.76], [-7.84, 4.89, 8.65], [-7.84, 7.84, 8.65], [-11.13, 4.53, 9.57], [-11.14, 8.21, 9.57], [-9.43, 2.12, 9.7], [-6.4, 6.36, 10.34], [-9.08, 8.47, 10.43], [-9.08, 4.26, 10.43], [-11.79, 2.12, 10.61], [-8.76, 6.37, 11.22], [-7.25, 3.66, 11.59], [-7.25, 0.59, 11.59], [-10.29, 3.66, 12.27], [-10.29, 0.59, 12.27], [-11.79, 6.37, 12.63], [-8.81, 2.12, 13.3], [0.0, 0.0, 13.4], [0.0, 4.24, 13.4], [-9.41, 6.37, 13.49], [-6.44, 2.12, 14.16], [-7.93, 4.83, 14.52], [-7.93, 7.9, 14.52], [-10.97, 4.83, 15.2], [-10.97, 7.9, 15.2], [-9.48, 2.12, 15.57], [-6.38, 6.37, 16.24], [-9.11, 0.0, 16.33], [-9.11, 4.24, 16.33], [-11.85, 2.12, 16.42], [-8.75, 6.37, 17.09], [-7.25, 3.66, 17.46], [-7.25, 0.59, 17.46], [-10.29, 3.66, 18.14], [-10.29, 0.59, 18.14], [-11.79, 6.37, 18.5], [-8.81, 2.12, 19.17], [0.0, 0.0, 19.26], [0.0, 4.24, 19.26], [-9.41, 6.37, 19.36], [-6.44, 2.12, 20.03], [-7.93, 4.83, 20.39], [-7.93, 7.9, 20.39], [-10.88, 4.89, 20.99], [-10.88, 7.86, 20.98], [-9.5, 2.13, 21.47], [-6.33, 6.36, 22.13], [-9.12, 0.03, 22.12], [-9.15, 4.24, 22.2], [-11.89, 2.11, 22.31], [-8.7, 6.39, 22.92], [-7.3, 3.69, 23.42], [-7.27, 0.57, 23.33], [-10.29, 3.61, 24.07], [-10.27, 0.42, 24.09], [-11.77, 6.37, 24.54], [-8.82, 2.01, 25.07], [-0.26, 8.49, 24.98], [-0.18, 4.23, 24.94], [-9.42, 6.65, 25.04], [-6.45, 2.11, 25.78], [-8.18, 4.63, 26.4], [-8.23, 8.3, 25.99], [-5.05, 2.07, 50.84], [-10.47, 2.09, 50.68], [-3.37, 3.61, 49.99], [0.0, 3.63, 49.84], [-7.78, 8.57, 49.79], [-1.71, 2.2, 48.84], [-6.09, 1.52, 48.76], [-9.41, 1.48, 48.63], [-4.41, 8.45, 47.92], [-11.12, 8.45, 47.74], [-7.53, 3.88, 45.86], [-2.08, 3.86, 45.57], [-9.24, 2.36, 44.99], [-0.42, 2.32, 44.75], [-4.77, 1.61, 44.76], [-10.85, 3.74, 43.75], [-6.49, 0.19, 43.75], [-3.16, 0.24, 43.52], [-8.16, 1.73, 42.94], [-1.46, 1.77, 42.64], [-5.11, 1.93, 40.84], [-10.56, 1.96, 40.55], [-3.41, 3.46, 39.97], [-0.08, 3.5, 39.74], [-7.88, 8.45, 39.74], [-1.8, 2.08, 38.73], [-6.16, 1.38, 38.73], [-9.49, 1.33, 38.5], [-4.48, 8.33, 37.92], [-11.19, 8.29, 37.62], [-7.53, 3.88, 35.83], [-2.08, 3.86, 35.54], [-9.24, 2.36, 34.96], [-0.42, 2.32, 34.72], [-4.77, 1.61, 34.73], [-10.85, 3.74, 33.72], [-6.49, 0.19, 33.72], [-3.16, 0.24, 33.49], [-8.16, 1.73, 32.91], [-1.46, 1.77, 32.61], [-4.98, 1.97, 30.79], [-10.45, 2.03, 30.54], [-3.19, 3.37, 29.84], [0.22, 3.79, 29.73], [-7.79, 8.44, 29.83], [-1.75, 1.95, 28.64], [-6.22, 1.49, 28.76], [-9.39, 1.22, 28.52], [-4.54, 8.44, 27.8], [-11.03, 8.11, 27.75], [-5.05, 6.32, 50.84], [-10.47, 6.34, 50.68], [-3.37, 7.85, 49.99], [0.0, 7.88, 49.84], [-7.78, 4.33, 49.79], [-1.71, 6.45, 48.84], [-6.09, 5.76, 48.76], [-9.41, 5.73, 48.63], [-4.41, 4.21, 47.92], [-11.12, 4.21, 47.74], [-7.53, 8.12, 45.86], [-2.08, 8.1, 45.57], [-9.24, 6.6, 44.99], [-0.42, 6.56, 44.75], [-4.77, 5.85, 44.76], [-10.85, 7.98, 43.75], [-6.49, 4.43, 43.75], [-3.16, 4.48, 43.52], [-8.16, 5.97, 42.94], [-1.46, 6.01, 42.64], [-5.11, 6.18, 40.84], [-10.56, 6.21, 40.55], [-3.41, 7.7, 39.97], [-0.08, 7.75, 39.74], [-7.88, 4.2, 39.74], [-1.8, 6.33, 38.73], [-6.16, 5.63, 38.73], [-9.49, 5.58, 38.5], [-4.48, 4.09, 37.92], [-11.19, 4.05, 37.62], [-7.53, 8.12, 35.83], [-2.08, 8.1, 35.54], [-9.24, 6.6, 34.96], [-0.42, 6.56, 34.72], [-4.77, 5.85, 34.73], [-10.85, 7.98, 33.72], [-6.49, 4.43, 33.72], [-3.16, 4.48, 33.49], [-8.16, 5.97, 32.91], [-1.46, 6.01, 32.61], [-4.98, 6.34, 30.87], [-10.62, 5.85, 30.56], [-3.3, 7.84, 29.8], [0.02, 7.53, 29.85], [-7.7, 4.07, 29.76], [-1.75, 6.3, 28.72], [-6.12, 5.68, 28.88], [-8.9, 5.2, 27.9], [-4.41, 4.29, 27.88], [-10.93, 3.83, 27.54]], "largest_force_eV_per_A": 0.059}, "run_times": ["structure search with the learned potential PET-MAD and D3 (240 atoms): 605 s on 16 vCPUs (AMD EPYC).", "r²SCAN+rVV10 potentials and edges of a bulk crystal in our DFT code, 2 runs (20 atoms): 7 to 8 s each on 16 vCPUs (AMD EPYC).", "HSE06 band edges of a bulk crystal in our DFT code (20 atoms): 29 s on 60 vCPUs (AMD EPYC).", "HSE06 band edges of a bulk crystal in our DFT code (20 atoms): 35 s on 16 vCPUs (AMD EPYC).", "r²SCAN+rVV10 relaxation of a slab in our DFT code, 3 runs (100 to 240 atoms): 120 to 3,800 s each on 16 vCPUs (AMD EPYC).", "r²SCAN+rVV10 single point of a slab in our DFT code, 3 runs (100 to 240 atoms): 115 to 936 s each on 16 vCPUs (AMD EPYC)."]}